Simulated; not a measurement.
{"series": "Wet etching by HO₂⁻, keeping its O–O bond, with 3 further water molecules: M(OH)₂(H₂O)–NHM(OH)₂(H₂O)", "what_changes": "the element M", "about": "These values are gathered from the members' own records, and the series may have further members that aren't given here. A pair of members is compared in the methods that have both. The methods disagree on it if two put it in opposite orders, each by more than any stated margin, and it's otherwise too close to tell if one is within that margin. Signs are counted likewise. A percentage is null where the mean size is within the margin. Agreement between methods doesn't show that they're right.", "quantities": [{"quantity": "the free-energy barrier at 25 °C, in kJ/mol, as the largest rise from the separate reactants, their complex or an intermediate", "methods_and_checks": ["Each cluster is a free molecule, whose name gives the bond that breaks after a dash, or as atoms 1 and 2 of its SMILES, and one step's rate isn't a film's etch rate. The functionals' values are def2-TZVPD single points by PySCF 2.15.1, in SMD water unless another continuum is named, on B3LYP-D4's structures, which a learned potential proposed, and with B3LYP-D4's vibrations. Any CCSD(T) is Psi4 1.11's DLPNO, with MP2's correction to the basis limit and ωB97M-V's solvation. The separate reactants are the cluster alone, and the etchant with its waters, each at 1 mol/L but for water, which is pure. Every method's barrier is along the path whose top is the lowest found by ωB97M-V, though it may start from a minimum beside that path, and every method's highest free energy is on that same path, which needn't be the lowest by the other methods. These calculations missed their check against measurements. ωB97M-V's barriers are 13 kJ/mol (17%) off on average for molecules in water, and order 49 of 53 clearly different pairs rightly, but its differences are about as far off as the measured ones are large. Against films' etch rates it's 27 kJ/mol (30%) off for Si, Ge and their compounds, and 44 (54%) too low for metals' oxides. It orders only 24 of 35 clear pairs of films rightly, and wrongly makes nitride faster than silica in dilute HF, and Ge slower than Si in H₂O₂.", "A metal starts with at most four neighbours here, fewer than it has in many solids, and so may react far more easily than its film. Its levels include its uptake of water, which is taken to be fast, so they aren't like for like with a nonmetal's. It can take up only the case's own few waters, which it shares with any second metal, so it may still have too few."], "members": [{"member": "Al(OH)₂(H₂O)–NHAl(OH)₂(H₂O)", "note": "Binding first. The cluster's form has NH₂(Al)(Al) and OH(Al) in place of the named form's NH(Al)(Al) and OH₂(Al), since none was found that is clearly lower by ωB97M-V.", "ωB97M-V": 65.3, "PBE0-D3(BJ)": 70.7, "r²SCAN-D4": 62.3, "LC-ωPBE-D3(BJ)": 72.1, "ωB97M-V in C-PCM": 59.9}, {"member": "Ga(OH)₂(H₂O)–NHGa(OH)₂(H₂O)", "note": "Binding first. The cluster's form has NH₂(Ga)(Ga) and OH(Ga) in place of the named form's NH(Ga)(Ga) and OH₂(Ga), since none was found that is clearly lower by ωB97M-V.", "ωB97M-V": 71.3, "PBE0-D3(BJ)": 77.5, "r²SCAN-D4": 65.9, "LC-ωPBE-D3(BJ)": 80.4, "ωB97M-V in C-PCM": 64.7}], "agreement": {"margin": 4.0, "all methods": {"on_each_member's_sign": {"agree": 2, "disagree": 0}, "on_each_pair's_order": {"agree": 0, "disagree": 0, "too_close_to_tell": 1}}, "PBE0-D3(BJ) against ωB97M-V": {"on_each_member's_sign": {"agree": 2, "disagree": 0}, "on_each_pair's_order": {"agree": 1, "disagree": 0}, "mean_difference": 5.8, "mean_absolute_difference_as_percent_of_the_mean_size": 8.5, "mean_absolute_difference_in_changes_between_members_as_percent_of_their_mean_size": 13.3}, "r²SCAN-D4 against ωB97M-V": {"on_each_member's_sign": {"agree": 2, "disagree": 0}, "on_each_pair's_order": {"agree": 0, "disagree": 0, "too_close_to_tell": 1}, "mean_difference": -4.2, "mean_absolute_difference_as_percent_of_the_mean_size": 6.1, "mean_absolute_difference_in_changes_between_members_as_percent_of_their_mean_size": 40.0}, "LC-ωPBE-D3(BJ) against ωB97M-V": {"on_each_member's_sign": {"agree": 2, "disagree": 0}, "on_each_pair's_order": {"agree": 1, "disagree": 0}, "mean_difference": 7.95, "mean_absolute_difference_as_percent_of_the_mean_size": 11.6, "mean_absolute_difference_in_changes_between_members_as_percent_of_their_mean_size": 38.3}, "ωB97M-V in C-PCM against ωB97M-V": {"on_each_member's_sign": {"agree": 2, "disagree": 0}, "on_each_pair's_order": {"agree": 1, "disagree": 0}, "mean_difference": -6.0, "mean_absolute_difference_as_percent_of_the_mean_size": 8.8, "mean_absolute_difference_in_changes_between_members_as_percent_of_their_mean_size": 20.0}}}, {"quantity": "the path's highest free energy above the separate reactants at 25 °C, in kJ/mol", "methods_and_checks": ["Each cluster is a free molecule, whose name gives the bond that breaks after a dash, or as atoms 1 and 2 of its SMILES, and one step's rate isn't a film's etch rate. The functionals' values are def2-TZVPD single points by PySCF 2.15.1, in SMD water unless another continuum is named, on B3LYP-D4's structures, which a learned potential proposed, and with B3LYP-D4's vibrations. Any CCSD(T) is Psi4 1.11's DLPNO, with MP2's correction to the basis limit and ωB97M-V's solvation. The separate reactants are the cluster alone, and the etchant with its waters, each at 1 mol/L but for water, which is pure. Every method's barrier is along the path whose top is the lowest found by ωB97M-V, though it may start from a minimum beside that path, and every method's highest free energy is on that same path, which needn't be the lowest by the other methods. These calculations missed their check against measurements. ωB97M-V's barriers are 13 kJ/mol (17%) off on average for molecules in water, and order 49 of 53 clearly different pairs rightly, but its differences are about as far off as the measured ones are large. Against films' etch rates it's 27 kJ/mol (30%) off for Si, Ge and their compounds, and 44 (54%) too low for metals' oxides. It orders only 24 of 35 clear pairs of films rightly, and wrongly makes nitride faster than silica in dilute HF, and Ge slower than Si in H₂O₂.", "A metal starts with at most four neighbours here, fewer than it has in many solids, and so may react far more easily than its film. Its levels include its uptake of water, which is taken to be fast, so they aren't like for like with a nonmetal's. It can take up only the case's own few waters, which it shares with any second metal, so it may still have too few."], "members": [{"member": "Al(OH)₂(H₂O)–NHAl(OH)₂(H₂O)", "ωB97M-V": 20.9, "PBE0-D3(BJ)": 25.9, "r²SCAN-D4": 15.7, "LC-ωPBE-D3(BJ)": 34.4, "ωB97M-V in C-PCM": 0.6}, {"member": "Ga(OH)₂(H₂O)–NHGa(OH)₂(H₂O)", "ωB97M-V": 30.4, "PBE0-D3(BJ)": 33.7, "r²SCAN-D4": 21.9, "LC-ωPBE-D3(BJ)": 43.1, "ωB97M-V in C-PCM": 11.0}], "agreement": {"margin": 4.0, "all methods": {"on_each_member's_sign": {"agree": 1, "disagree": 0, "too_close_to_tell": 1}, "on_each_pair's_order": {"agree": 1, "disagree": 0}}, "PBE0-D3(BJ) against ωB97M-V": {"on_each_member's_sign": {"agree": 2, "disagree": 0}, "on_each_pair's_order": {"agree": 1, "disagree": 0}, "mean_difference": 4.15, "mean_absolute_difference_as_percent_of_the_mean_size": 16.2, "mean_absolute_difference_in_changes_between_members_as_percent_of_their_mean_size": 17.9}, "r²SCAN-D4 against ωB97M-V": {"on_each_member's_sign": {"agree": 2, "disagree": 0}, "on_each_pair's_order": {"agree": 1, "disagree": 0}, "mean_difference": -6.85, "mean_absolute_difference_as_percent_of_the_mean_size": 26.7, "mean_absolute_difference_in_changes_between_members_as_percent_of_their_mean_size": 34.7}, "LC-ωPBE-D3(BJ) against ωB97M-V": {"on_each_member's_sign": {"agree": 2, "disagree": 0}, "on_each_pair's_order": {"agree": 1, "disagree": 0}, "mean_difference": 13.1, "mean_absolute_difference_as_percent_of_the_mean_size": 51.1, "mean_absolute_difference_in_changes_between_members_as_percent_of_their_mean_size": 8.4}, "ωB97M-V in C-PCM against ωB97M-V": {"on_each_member's_sign": {"agree": 1, "disagree": 0, "too_close_to_tell": 1}, "on_each_pair's_order": {"agree": 1, "disagree": 0}, "mean_difference": -19.8, "mean_absolute_difference_as_percent_of_the_mean_size": 77.4, "mean_absolute_difference_in_changes_between_members_as_percent_of_their_mean_size": 9.5}}}]}